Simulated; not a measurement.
{"subject": "Segregation of Bi to the Σ5 (210)[001] symmetric tilt boundary of Al (fcc)", "series": ["Guests at the Σ5 (210)[001] symmetric tilt boundary of Al (fcc), in which the guest changes", "Bi at the grain boundaries of Al (fcc), in which the boundary changes", "Bi at the Σ5 (210)[001] symmetric tilt boundary of fcc metals, in which the host changes"], "method": "Plane-wave PAW r²SCAN, at a cutoff of 330 eV, with no spin–orbit coupling, zero-point energy or entropy. The periodic cell has 160 sites and one guest for every 0.89 nm² of the boundary, 8.9 Å from its images. Its size is fixed, and its second boundary, whose atoms are held, is 14.8 Å away. The learned potential PET-MAD proposed forms at the boundary from 20 starts. r²SCAN relaxed 6 of those forms, mostly the likeliest to be lowest. The perfect crystal, in a cell of 256 sites, was searched likewise. The starts had the guest both on sites and in holes, and an atom that it replaces goes to the perfect crystal. A guest beside a vacancy wasn't tried, and a large one may lie lower there. Relaxations ran to 0.015 eV/Å, looser than the program's default, on 4 k-points with a Gaussian smearing of 0.25 eV. Each energy is a single point on 21 k-points, at a smearing of 0.15 eV, with a search for lower electronic states, extrapolated to no smearing. In those the program solves a few k-points and interpolates to the rest, which isn't its default, and the search's trials take a coarser mesh. The other cells' meshes are about as dense. The other methods are such single points on r²SCAN's lowest structures, scaled to their own volume of Al: PBEsol (300 eV, lengths × 1.0048) and RPBE (300 eV, lengths × 1.0177). Neighbours are an element's atoms up to 1.25 times as far as its nearest. A Bader charge is left out where the program warned that the basins are ill-defined. A segregation energy is a form's energy less that of the guest's lowest form in the perfect crystal, so a negative one means that the boundary binds it. Whether the guest would dissolve or precipitate isn't tested.", "known_errors": "In our tests on 14 cases in metals, twice the area moved the lowest segregation energy by 0.04 eV on average (6% of the mean size, and at most 0.20 eV), and the change in the work of separation by 0.05 eV on average (5% of the mean size, and at most 0.39 eV). Harder searches on other potentials found a form over 0.05 eV lower, in the bulk or at the boundary, in none of 40 random cases, and on the faces in 1 of 40.", "lab_check": "This sort missed its lab check, of segregation energies in metals. Differences between guests' enthalpies in one metal were off by 0.43 eV, or 139% of their measured size. The median of three of our higher-energy boundaries stood for a polycrystal. Ours is the lowest site's energy at 0 K, while a measurement is made hot, and averages over many sites.", "clean_boundary": {"method": "r²SCAN", "crystal": "fcc", "sigma": 5, "disorientation_deg": 36.87, "energy_J_m2": 0.65, "excess_volume_A": 0.49, "work_of_separation_J_m2": 1.67, "roomiest_hole_radius_A": 2.34, "roomiest_hole_radius_in_the_bulk_A": 2.0, "repeat_in_coincidence_cells": 1, "found_by": "A search of 1,592 trials on interatomic potentials, ranked by the learned PET-MAD, varied the grains' slide, the boundary's number of atoms and its repeat, at the crystal's composition. r²SCAN relaxed the lowest candidates, and this is the lowest of those that ended soundly, or the simplest that ties with it."}, "in_the_perfect_crystal": [{"form": "in place of Al", "r²SCAN": {"site_without_the_guest": {"neighbours": "12 Al at a mean 2.82 Å", "Voronoi_volume_A3": 15.9}, "guest_to_neighbours_A": {"Al": [2.96, 2.96, 2.96, 2.96, 2.96, 2.96, 2.96, 2.96, 2.96, 2.96, 2.96, 2.96]}, "guest_Voronoi_volume_A3": 18.4, "largest_move_of_the_host_A": 0.14, "guest_Bader_charge_e": -1.09}}], "at_the_boundary": [{"form": "in place of Al, on the plane (the roomiest site)", "such_places_per_nm2": 5.61, "r²SCAN": {"site_without_the_guest": {"neighbours": "12 Al at a mean 2.97 Å", "Voronoi_volume_A3": 19.2}, "guest_to_neighbours_A": {"Al": [3.03, 3.04, 3.04, 3.05, 3.05, 3.05, 3.11, 3.12, 3.12, 3.13, 3.16, 3.17]}, "guest_Voronoi_volume_A3": 21.7, "largest_move_of_the_host_A": 0.18, "segregation_energy_eV": -1.4}}, {"form": "in place of Al, 2.0 Å from the plane", "such_places_per_nm2": 11.21, "r²SCAN": {"site_without_the_guest": {"neighbours": "11 Al at a mean 2.85 Å", "Voronoi_volume_A3": 17.5}, "guest_off_that_site_A": 0.48, "guest_to_neighbours_A": {"Al": [2.92, 2.93, 2.94, 2.96, 2.96, 3.06, 3.06, 3.13, 3.23, 3.24, 3.35, 3.5]}, "guest_Voronoi_volume_A3": 21.0, "largest_move_of_the_host_A": 0.31, "segregation_energy_eV": -1.04}}, {"form": "in place of Al, 1.3 Å from the plane", "such_places_per_nm2": 11.21, "r²SCAN": {"site_without_the_guest": {"neighbours": "10 Al at a mean 2.80 Å", "Voronoi_volume_A3": 16.9}, "guest_to_neighbours_A": {"Al": [2.66, 2.9, 2.9, 2.99, 3.02, 3.02, 3.04, 3.05, 3.24, 3.26]}, "guest_Voronoi_volume_A3": 21.1, "largest_move_of_the_host_A": 0.34, "guest_Bader_charge_e": -1.08, "segregation_energy_eV": -0.79}}, {"form": "on a site of Al, whose atom it has pushed into a hole, 1.3 Å from the plane", "such_places_per_nm2": 11.21, "r²SCAN": {"site_without_the_guest": {"neighbours": "10 Al at a mean 2.80 Å", "Voronoi_volume_A3": 16.9}, "guest_to_neighbours_A": {"Al": [2.7, 2.95, 2.96, 2.97, 3.0, 3.01, 3.05, 3.12, 3.17, 3.2]}, "guest_Voronoi_volume_A3": 21.2, "largest_move_of_the_host_but_for_the_pushed_atom_A": 0.49, "segregation_energy_eV": -0.54}}, {"form": "in place of Al, 2.9 Å from the plane", "such_places_per_nm2": 11.21, "r²SCAN": {"site_without_the_guest": {"neighbours": "12 Al at a mean 2.84 Å", "Voronoi_volume_A3": 16.1}, "guest_off_that_site_A": 0.31, "guest_to_neighbours_A": {"Al": [2.92, 2.93, 2.95, 2.95, 2.96, 3.04, 3.05, 3.05, 3.09, 3.11, 3.11, 3.17]}, "guest_Voronoi_volume_A3": 19.6, "largest_move_of_the_host_A": 0.39, "segregation_energy_eV": -0.32}}, {"form": "in place of Al, 3.8 Å from the plane (the tightest site)", "such_places_per_nm2": 11.21, "r²SCAN": {"site_without_the_guest": {"neighbours": "12 Al at a mean 2.82 Å", "Voronoi_volume_A3": 15.9}, "guest_to_neighbours_A": {"Al": [2.88, 2.92, 2.92, 2.93, 2.96, 2.97, 2.97, 3.0, 3.01, 3.03, 3.07, 3.07]}, "guest_Voronoi_volume_A3": 18.6, "largest_move_of_the_host_A": 0.26, "segregation_energy_eV": -0.07}}], "lowest_form": {"segregation_energy_eV": {"r²SCAN": -1.4, "PBEsol": -1.11, "RPBE": -1.12}, "agreement": "The methods agree on the sign. In r²SCAN, PBEsol and RPBE the boundary binds the guest. They span 0.29 eV, or 21% of the largest."}, "cohesion": {"method": "The cell is parted at the weakest cut that was found for the clean boundary (others may be as weak) by 13 Å of vacuum, with a dipole correction, and relaxed. The change in the work of separation is the guest's energy on the faces less that in its lowest form at the boundary (Rice and Wang's measure), so a positive one strengthens it and a negative one embrittles it. This is ideal brittle parting, with no plasticity, and it matters only as far as the guest gathers there. r²SCAN relaxed 4 of the potential's forms on the faces.", "lab_check": "This sort passed its lab check, of the sign of a guest's effect on cohesion in metals. Most of those measurements are loose, and the size of the change is unchecked.", "with_the_guest_in_its_lowest_form_on_or_just_under_either_face": {"form": "added, 1.8 Å beyond the outermost plane of a face", "r²SCAN": {"guest_to_neighbours_A": {"Al": [2.77, 2.81, 2.81]}, "largest_move_of_the_host_A": 0.19, "guest_Bader_charge_e": -0.92, "change_in_work_function_eV": -0.07, "segregation_energy_eV": -2.73}, "change_in_work_of_separation_eV_per_guest": {"r²SCAN": -1.32, "PBEsol": -0.99, "RPBE": -1.14}, "at_this_coverage": {"r²SCAN": {"J_m2": -0.24, "percent_of_the_clean_work": -14.2}}, "agreement": "The methods agree on the sign. In r²SCAN, PBEsol and RPBE it lowers the work of separation of the boundary. They span 0.33 eV, or 25% of the largest.", "on_another_form": "In PBEsol the change is that of another of r²SCAN's forms there, which lies lower in that method."}, "with_the_guest_left_where_that_cut_finds_it": {"form": "in place of Al, 0.5 Å beyond the outermost plane of a face", "r²SCAN": {"site_without_the_guest": {"neighbours": "6 Al at a mean 2.76 Å"}, "guest_off_that_site_A": 0.45, "guest_to_neighbours_A": {"Al": [2.97, 3.01, 3.01, 3.03, 3.04, 3.07]}, "largest_move_of_the_host_A": 0.12, "guest_Bader_charge_e": -0.65, "change_in_work_function_eV": -0.1, "segregation_energy_eV": -2.64}, "change_in_work_of_separation_eV_per_guest": {"r²SCAN": -1.24, "PBEsol": -0.99, "RPBE": -1.06}, "at_this_coverage": {"r²SCAN": {"J_m2": -0.22, "percent_of_the_clean_work": -13.3}}, "agreement": "The methods agree on the sign. In r²SCAN, PBEsol and RPBE it lowers the work of this parting, which isn't the easiest. They span 0.25 eV, or 20% of the largest."}}, "structure": {"about": "The lowest form at the boundary, relaxed in r²SCAN, in Å, from the guest outwards. The boundary is normal to z.", "cell": [[9.987, 4.466, 0.0], [0.0, 8.932, 0.0], [0.0, 0.0, 29.565]], "atoms": "Bi 0.00 0.00 0.00; Al -0.01 -2.73 1.30; Al -0.01 -2.75 -1.29; Al 2.05 -0.82 -2.10; Al 2.05 -0.80 2.11; Al -2.06 -0.82 -2.10; Al -2.06 -0.80 2.11; Al 2.09 1.90 -1.30; Al -2.10 1.90 -1.30; Al 2.08 1.92 1.30; Al -2.10 1.91 1.30; Al -0.01 0.99 -3.00; Al -0.01 1.01 3.01; Al 3.98 0.04 0.00; Al -3.99 0.04 0.00; Al -0.01 3.59 -2.00; Al -0.01 3.61 2.01; Al -0.01 -1.68 3.86; Al -0.01 -1.70 -3.85; Al -2.02 -4.44 0.00; Al 3.98 -2.58 1.29; Al 2.02 4.50 0.00; Al 3.99 -2.60 -1.27; Al -4.00 -2.60 -1.28; Al -4.01 -2.58 1.28; Al 2.00 -3.51 2.94; Al -2.02 -3.51 2.94; Al 2.00 -3.53 -2.93; Al -2.02 -3.53 -2.93; Al 4.01 0.97 -2.97; Al 4.01 1.00 2.98; Al -4.02 0.98 -2.96; Al -4.02 1.00 2.98; Al 2.00 0.09 -4.76; Al -2.01 0.09 -4.76; Al 2.00 0.11 4.77; Al -2.01 0.10 4.77; Al 2.01 2.78 -3.89; Al -2.02 2.78 -3.89; Al 2.00 2.80 3.89; Al -2.02 2.80 3.89; Al 4.02 3.68 -2.00; Al 4.02 3.70 2.02; Al 4.00 -1.67 3.90; Al 4.00 -1.69 -3.89; Al -4.01 -1.70 -3.89; Al -4.01 -1.67 3.90; Al -0.01 1.88 -5.65; Al -0.01 1.89 5.65; Al -0.01 -4.37 4.73; Al 0.00 -4.39 -4.72; Al 1.99 -2.58 5.63; Al -2.00 -2.58 5.63; Al 1.99 -2.60 -5.63; Al -2.00 -2.60 -5.62; Al -0.01 -0.80 -6.52; Al -0.01 -0.78 6.52; Al -4.03 -5.23 2.02; Al -4.04 -5.25 -2.01; Al 3.99 1.87 -5.64; Al 3.99 1.89 5.65; Al -4.00 1.87 -5.65; Al -4.00 1.89 5.65; Al -4.00 -4.37 4.76; Al -4.00 -4.38 -4.75; Al 3.99 4.55 -4.75; Al 3.99 -0.80 -6.53; Al 3.99 -0.78 6.54; Al -4.00 -0.80 -6.53; Al -4.00 -0.78 6.54; Al 3.99 4.57 4.76; Al 1.99 3.68 -6.53; Al 1.99 1.00 -7.43; Al -2.00 0.99 -7.42; Al 1.99 1.00 7.43; Al 1.99 3.69 6.53; Al -2.01 1.00 7.43; Al -0.01 -3.46 7.42; Al -0.01 -3.47 -7.41; Al -2.00 -5.24 6.53; Al -2.00 -5.26 -6.53; Al 1.99 -1.68 -8.31; Al 1.99 -1.68 8.31; Al -2.00 -1.68 -8.31; Al -2.01 -1.68 8.31; Al -0.01 2.79 -8.31; Al -0.01 2.79 8.32; Al -4.00 -3.46 7.43; Al -4.00 -3.47 -7.42; Al -0.01 0.12 -9.20; Al -0.01 0.12 9.21; Al 3.98 2.78 -8.31; Al 3.98 2.79 8.32; Al 3.98 0.12 -9.21; Al 3.98 0.12 9.21; Al 3.98 5.46 -7.42; Al -4.01 0.12 -9.21; Al 3.98 5.47 7.42; Al -4.01 0.12 9.21; Al -2.01 -4.35 -9.20; Al -2.01 -4.34 9.21; Al -0.01 -2.56 10.10; Al -0.01 -2.56 -10.10; Al 1.98 1.91 10.10; Al 1.98 1.91 -10.10; Al -2.01 1.91 10.10; Al 1.98 4.59 -9.20; Al -2.01 1.91 -10.10; Al 1.98 4.59 9.21; Al -4.00 -6.14 8.32; Al -4.00 -6.15 -8.32; Al 3.98 -2.56 10.10; Al 3.98 -2.56 -10.10; Al 1.98 -0.79 -10.95; Al 1.99 -0.79 10.95; Al -2.01 -0.79 -10.95; Al -2.01 -0.79 10.95; Al -4.01 -2.56 10.10; Al -4.01 -2.56 -10.10; Al -0.01 3.68 10.95; Al -0.01 3.68 -10.95; Al -0.01 1.03 11.89; Al -0.01 1.04 -11.89; Al 3.98 3.68 -10.95; Al 3.98 3.68 10.95; Al 1.99 -3.43 11.89; Al 1.99 -3.43 -11.89; Al -2.01 -3.43 11.89; Al -2.01 -3.43 -11.89; Al 3.98 1.03 11.89; Al 3.99 1.04 -11.89; Al -4.01 1.03 11.89; Al -4.00 1.04 -11.89; Al -4.01 -5.25 -10.95; Al -4.01 -5.25 10.95; Al -0.01 -1.67 12.81; Al -0.01 -1.67 -12.82; Al 1.99 2.80 12.81; Al 1.99 2.80 -12.82; Al -2.01 2.80 12.81; Al -2.01 2.80 -12.82; Al 3.98 -1.67 12.81; Al 3.98 -1.67 -12.82; Al -4.01 -1.66 12.81; Al -4.01 -1.66 -12.82; Al 1.99 0.13 13.51; Al 1.99 0.13 -13.51; Al -2.01 0.13 13.51; Al -2.01 0.13 -13.51; Al -0.01 -4.33 13.51; Al -0.01 -4.33 -13.51; Al -4.01 -4.33 13.51; Al -4.01 -4.33 -13.51; Al 3.98 4.60 13.51; Al 3.98 4.60 -13.51; Al -0.01 1.95 14.78; Al 1.99 -2.51 14.78; Al -2.01 -2.51 14.78; Al 3.98 1.95 14.78; Al -4.01 1.95 14.78"}, "run_times": ["relaxations with the learned potential PET-MAD, which propose the guest's sites, 3 runs (160 to 256 atoms): 155 to 346 s each on 16 vCPUs (AMD EPYC).", "r²SCAN relaxation, 19 runs (160 to 257 atoms): 34 to 169 s each on 8 vCPUs (AMD EPYC).", "r²SCAN single point, with a search for lower electronic states, in the DFT code, 11 runs (160 to 256 atoms): 15 to 25 s each on one H200.", "PBEsol stresses of the perfect crystal, for its lattice, in the DFT code (1 atoms): 4 s on 16 vCPUs (AMD EPYC).", "PBEsol single point, with a search for lower electronic states, in the DFT code, 7 runs (160 to 256 atoms): 14 to 19 s each on one H200.", "RPBE stresses of the perfect crystal, for its lattice, in the DFT code (1 atoms): 4 s on 16 vCPUs (AMD EPYC).", "RPBE single point, with a search for lower electronic states, in the DFT code, 4 runs (160 to 256 atoms): 14 to 20 s each on one H200.", "r²SCAN single point, with a search for lower electronic states, in the DFT code (160 atoms): 19 s on one H100.", "RPBE single point, with a search for lower electronic states, in the DFT code, 3 runs (160 atoms): 18 to 21 s each on one H100."]}